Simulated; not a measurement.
{"series": "Slip in L1₂ Ni3Si", "what_changes": "the fault or slip", "about": "These values are gathered from the members' own records, and the series may have further members that aren't given here. A pair of members is compared in the methods that have both. The methods disagree on it if two put it in opposite orders, each by more than any stated margin, and it's otherwise too close to tell if one is within that margin. Signs are counted likewise. A percentage is null where the mean size is within the margin. Agreement between methods doesn't show that they're right.", "quantities": [{"quantity": "the highest energy on the straight path, in mJ/m²", "methods_and_checks": ["r²SCAN relaxed a member in the DFT code, with plane waves and PAW, and any other functional is a single point on that structure, scaled to its own volume but for HSE06 and TASK. The energy of slip hasn't been checked against measurements."], "members": [{"member": "slip by 1/2[1 -1 0] on (1 1 1)", "note": "r²SCAN gave atoms moments of up to 0.26 μB, though the host isn't a magnet. It tends to overstate metals' magnetism.", "r2SCAN": 1089.0, "PBEsol": 1073.0, "RPBE": 899.0, "LDA": 1111.0}, {"member": "slip by 1/2[1 1 0] on (0 0 1)", "note": "For 4 of the structures r²SCAN's search found a state with moments on most atoms of an element, of up to 0.3 μB, and up to 0.5 meV an atom lower. The host isn't a magnet, so that was taken as the functional's error, and the state without spin is given.", "r2SCAN": 1638.0, "PBEsol": 1628.0, "RPBE": 1372.0, "LDA": 1676.0}, {"member": "slip by 1/6[1 1 -2] on (1 1 1)", "r2SCAN": 709.0, "PBEsol": 693.0, "RPBE": 604.0, "LDA": 727.0}], "agreement": {"margin": 5.0, "all methods": {"on_each_member's_sign": {"agree": 3, "disagree": 0}, "on_each_pair's_order": {"agree": 3, "disagree": 0}}, "PBEsol against r2SCAN": {"on_each_member's_sign": {"agree": 3, "disagree": 0}, "on_each_pair's_order": {"agree": 3, "disagree": 0}, "mean_difference": -14.0, "mean_absolute_difference_as_percent_of_the_mean_size": 1.2, "mean_absolute_difference_in_changes_between_members_as_percent_of_their_mean_size": 0.6}, "RPBE against r2SCAN": {"on_each_member's_sign": {"agree": 3, "disagree": 0}, "on_each_pair's_order": {"agree": 3, "disagree": 0}, "mean_difference": -187.0, "mean_absolute_difference_as_percent_of_the_mean_size": 16.3, "mean_absolute_difference_in_changes_between_members_as_percent_of_their_mean_size": 17.3}, "LDA against r2SCAN": {"on_each_member's_sign": {"agree": 3, "disagree": 0}, "on_each_pair's_order": {"agree": 3, "disagree": 0}, "mean_difference": 26.0, "mean_absolute_difference_as_percent_of_the_mean_size": 2.3, "mean_absolute_difference_in_changes_between_members_as_percent_of_their_mean_size": 2.2}}}]}